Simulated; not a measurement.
{"material": "Ia-3 Mg₃P₂(100) on I-42m Cu₂ZnGeS₄(001)", "family": "junctions of semiconductors and insulators", "design": {"substrate": "Cu2ZnGeS4", "film": "Mg3P2", "fit": 1}, "method": "One abrupt interface between two stoichiometric slabs in vacuum, at 0 K, with the film strained to the substrate. Indices are on the axes of each space group's standard setting. Each crystal was relaxed beforehand in r²SCAN+rVV10 in VASP. The learned potential PET-MAD ranked its faces and endings, and with D3 chose the arrangement, and but for magnetic metals and some other magnets set the film's thinning and inner displacements and each slab's far face, which DFT holds as they are. r²SCAN+rVV10 in our DFT code (PAW, 480 eV, dipole correction) relaxed up to 6 Å on each side of the interface, and the same atoms of each slab alone, for up to three pairs of endings. The values are those of the pair with the highest work of separation less the cost of its two cuts, which is the potential's less what the bare slabs gain in DFT. Band edges are those of the unstrained bulk crystals in HSE06, plus any spin–orbit shift from r²SCAN in VASP, lined up by the atoms' potentials in each slab's middle, and followed to the interface along any field there.", "check_against_measurements": {"summary": "The valence offsets were compared with published measurements on 103 pairs, whatever face was measured, and the conduction offsets on 40, many of them derived from measured gaps. They were 0.91 and 0.93 eV off (root mean square). Half of the valence offsets were within 0.38 eV, but 19 missed by over 1 eV, and the worst by 3.9 eV. Sorted afterwards, those with a face that is said to be made neutral by a partly filled plane, or with a warning of a field, did no better than predicting no change, and those with a gap of over 6 eV were about 1.2 eV off. The work and the dipole are unchecked. About a fifth of the library was added after this comparison: most of its magnets, ordered alloys and semimetals, every crystal of over 24 atoms, and those with Pr, Nd or a noble gas.", "properties": {"valence offset": {"bar": "missed, with a mean error in a change of 0.92 eV, against a bar of 0.35 and 1.76 for predicting no change", "least_change_taken_as_resolved": "0.95 eV"}, "conduction offset": {"bar": "missed, with a mean error in a change of 0.70 eV, against a bar of 0.35 and 1.42 for predicting no change", "least_change_taken_as_resolved": "0.95 eV"}}}, "warnings": ["Only those faces of Mg₃P₂ that have small cells were tried, so it may have one of lower energy.", "Nothing tests how far the two crystals would react in time, or whether this interface could be grown. Other faces, endings or oxygen contents can give very different values."], "caution": "Some of these results are doubtful; see the notes after them.", "substrate": {"formula": "Cu2ZnGeS4", "space_group": "I-42m", "lattice_lengths_A": [5.262, 5.262, 10.58], "face": "(001)", "cells_in_the_ending": 1, "outer_planes_before_relaxing": "Cu, S₂ at 1.3 Å, ZnGe at 2.6 Å (the cut goes through a plane of Cu₂, and leaves it partly filled, with Cu)", "on_the_relaxed_bare_face": "each element's outermost atom lies at a depth of 0.0 Å for Cu, 0.3 Å for S, 1.6 Å for Zn and 1.7 Å for Ge", "hse06_gap_eV": 1.66, "r2scan_rvv10_gap_without_spin_orbit_coupling_eV": 0.8, "spin_orbit_coupling_included": true, "bare_ionisation_energy_eV": 5.42, "bare_electron_affinity_eV": 3.75}, "film": {"formula": "Mg3P2", "space_group": "Ia-3", "lattice_lengths_A": [11.969, 11.969, 11.969], "face": "(100)", "cells_in_the_ending": 1, "outer_planes_before_relaxing": "Mg, P₄ at 1.6 Å, Mg₇ at 2.8 Å (the cut goes through a plane of Mg₈, and leaves it partly filled, with Mg)", "on_the_relaxed_bare_face": "each element's outermost atom lies at a depth of 0.0 Å for Mg and 0.9 Å for P", "note": "The lattice lengths are the unstrained crystal's, and the bare levels the strained film's.", "hse06_gap_eV": 2.23, "r2scan_rvv10_gap_without_spin_orbit_coupling_eV": 1.91, "spin_orbit_coupling_included": false, "bare_ionisation_energy_eV": 5.7, "bare_electron_affinity_eV": 3.47}, "fit": "1 cell of Mg₃P₂(100) on 5 of Cu₂ZnGeS₄(001), with [001] along [120], in 138.5 Å² and 360 atoms; the film is strained by −1.7% and −1.7% in the plane and +1.5% along its normal", "values": {"valence_offset_eV": -0.44, "conduction_offset_eV": 0.13, "work_of_separation_J_per_m2": 0.76, "shortest_distance_across_A": 2.21, "interface_dipole_eV": -0.15, "alignment": "between types I and II, as the two conduction edges are nearly level"}, "standard_errors": {"valence_offset_eV": 0.34, "conduction_offset_eV": 0.34, "interface_dipole_eV": 0.32, "shortest_distance_across_A": 0.01}, "definitions": {"valence_offset_eV": "The film's valence edge less the substrate's.", "conduction_offset_eV": "The film's conduction edge less the substrate's.", "work_of_separation_J_per_m2": "The energy to part the interface into two relaxed slabs, with the film still strained.", "shortest_distance_across_A": "The shortest distance between an atom of the substrate and one of the film.", "interface_dipole_eV": "How far joining raises the film's levels against the substrate's, from where a common vacuum level puts them.", "standard_errors": "Rough allowances for tied endings, a field in a slab, charge in r²SCAN's bands or a semimetal's gap on the k-mesh. They aren't statistical, and leave out the method's own error."}, "search": ["the learned potential PET-MAD, with D3's dispersion, relaxed 64 placings of 2 pairs of endings, and has a work of separation of 0.80 J/m² for this one", "Cu₂ZnGeS₄ ends, before relaxing and in one cell of its face, in Cu, S₂ at 1.3 Å, ZnGe at 2.6 Å (the cut goes through a plane of Cu₂, and leaves it partly filled, with Cu)", "Mg₃P₂ ends, before relaxing and in one cell of its face, in Mg, P₄ at 1.6 Å, Mg₇ at 2.8 Å (the cut goes through a plane of Mg₈, and leaves it partly filled, with Mg)"], "other_endings": ["in the same DFT with Mg₃P₂ ending in Mg₂, P₄ at 1.6 Å, Mg₆ at 2.8 Å (the cut goes through a plane of Mg₈, and leaves it partly filled, with Mg₂), which ranks 0.05 J/m² behind: valence offset +0.25 eV, conduction offset +0.82 eV, dipole −0.80 eV and work of separation 0.75 J/m², with a bare ionisation energy of 4.37 eV for Mg₃P₂ and P–Cu nearest across (its joined cell's furthest atom, of Cu, moved 1.03 Å)", "another pair of endings ties with the first, in this ranking or in the potential's alone, so its values could have come first"], "bonding": "shortest distance across 2.21 Å (P–Cu, the film's atom first); contacts within 1.17 times their covalent radii and 0.7 Å of both atoms' shortest: P–Cu 3.6 per nm² at 2.21–2.32 Å, P–S 0.7 per nm² at 2.22 Å, Mg–S 1.4 per nm² at 2.36–2.44 Å, Mg–Cu 4.3 per nm² at 2.68–2.95 Å", "structure": {"cell_A": [[5.262, 10.525, 0.0], [-10.525, 5.262, 0.0], [0.0, 0.0, 64.8]], "symbols": "Cu S S Zn Ge S S Cu Cu S S Zn Ge S S Cu Cu S S Zn Ge S S Cu Cu S S Zn Ge S S Cu Cu S S Zn Ge S S Cu Cu S S Zn Ge S S Cu Cu S S Zn Ge S S Cu Cu S S Zn Ge S S Cu Cu S S Zn Ge S S Cu Cu S S Zn Ge S S Cu Cu S S Zn Ge S S Cu Cu S S Zn Ge S S Cu Cu S S Zn Ge S S Cu Cu S S Zn Ge S S Cu Cu S S Zn Ge S S Cu Cu S S Zn Ge S S Cu Cu S S Zn Ge S S Cu Cu S S Zn Ge S S Cu Cu S S Zn Ge S S Cu Cu S S Zn Ge S S Cu Cu S S Zn Ge S S Cu Cu S S Zn Ge S S Cu Cu S S Zn Ge S S Cu Cu S S Zn Ge S S Cu Cu S S Zn Ge S S Cu Mg P P P P Mg Mg Mg Mg Mg Mg Mg Mg Mg Mg Mg P P P P P P P P Mg Mg Mg Mg Mg Mg Mg Mg Mg Mg Mg Mg P P P P P P P P Mg Mg Mg Mg Mg Mg Mg Mg Mg Mg Mg Mg P P P P P P P P Mg Mg Mg Mg Mg Mg Mg Mg Mg Mg Mg Mg P P P P P P P P Mg Mg Mg Mg Mg Mg Mg Mg Mg Mg Mg Mg P P P P P P P P Mg Mg Mg Mg Mg Mg Mg Mg Mg Mg Mg Mg P P P P P P P P Mg Mg Mg Mg Mg Mg Mg Mg Mg Mg Mg Mg P P P P P P P P Mg Mg Mg Mg Mg Mg Mg Mg Mg Mg Mg P P P P Mg", "substrate_atoms": 200, "positions_from_the_learned_potential_A": [[-2.64, 5.27, 6.61], [-4.04, 6.8, 6.87], [-1.23, 9.0, 6.87], [-5.27, 5.27, 8.2], [-2.63, 7.9, 8.24], [-3.9, 9.19, 9.6], [-1.36, 6.61, 9.6], [-5.26, 7.89, 10.87], [-2.63, 5.27, 10.9], [-1.28, 9.25, 12.19], [-3.99, 6.54, 12.19], [-2.63, 7.89, 13.54], [-5.26, 5.26, 13.54], [-1.28, 6.54, 14.88], [-3.99, 9.25, 14.88], [-2.63, 5.26, 16.18], [-5.26, 7.89, 16.18], [-3.91, 6.62, 17.48], [-1.36, 9.17, 17.48], [-5.26, 5.26, 18.83], [-2.63, 7.89, 18.83], [-3.91, 9.17, 20.17], [-1.36, 6.62, 20.17], [-5.26, 7.89, 21.47], [-2.63, 5.26, 21.47], [-1.28, 9.25, 22.77], [-3.99, 6.54, 22.77], [-2.63, 7.89, 24.12], [-5.26, 5.26, 24.12], [-1.28, 6.54, 25.46], [-3.99, 9.25, 25.46], [-2.66, 5.29, 26.77], [-5.31, 7.94, 26.73], [-4.01, 6.61, 28.02], [-1.4, 9.23, 27.98], [-5.19, 5.25, 29.58], [-2.8, 8.03, 29.26], [-3.96, 9.2, 30.79], [-1.45, 6.63, 30.29], [-2.62, 10.76, 31.95], [-2.64, 10.53, 6.61], [-4.04, 12.06, 6.87], [-6.49, 3.74, 6.87], [-5.27, 10.53, 8.2], [-2.63, 13.16, 8.24], [-3.9, 14.45, 9.6], [-1.36, 11.87, 9.6], [-5.26, 13.16, 10.87], [-2.63, 10.53, 10.9], [-6.54, 3.99, 12.19], [-3.99, 11.8, 12.19], [-2.63, 13.16, 13.54], [-5.26, 10.52, 13.54], [-1.28, 11.8, 14.88], [-3.99, 14.51, 14.88], [-2.63, 10.52, 16.18], [-5.26, 13.16, 16.18], [-3.91, 11.88, 17.48], [-6.62, 3.91, 17.48], [-5.26, 10.52, 18.83], [-2.63, 13.16, 18.83], [-3.91, 14.43, 20.17], [-1.36, 11.88, 20.17], [-5.26, 13.16, 21.47], [-2.63, 10.52, 21.47], [-6.54, 3.99, 22.77], [-3.99, 11.8, 22.77], [-2.63, 13.16, 24.12], [-5.26, 10.52, 24.12], [-1.28, 11.8, 25.46], [-3.99, 14.51, 25.46], [-2.71, 10.6, 26.74], [-5.22, 13.13, 26.77], [-3.94, 11.86, 28.16], [-6.57, 3.92, 28.15], [-5.37, 10.55, 29.56], [-2.47, 13.01, 29.43], [-3.76, 14.08, 30.98], [-1.07, 11.9, 30.7], [-8.28, 5.56, 31.6], [-7.9, 5.27, 6.61], [-9.31, 6.8, 6.87], [-6.49, 9.0, 6.87], [-0.0, 0.0, 8.2], [-7.9, 7.9, 8.24], [1.36, 3.93, 9.6], [-6.63, 6.61, 9.6], [0.0, 2.63, 10.87], [-7.89, 5.27, 10.9], [-6.54, 9.25, 12.19], [-9.25, 6.54, 12.19], [-7.89, 7.89, 13.54], [-10.52, 5.26, 13.54], [-6.54, 6.54, 14.88], [1.28, 3.99, 14.88], [-7.89, 5.26, 16.18], [0.0, 2.63, 16.18], [-9.17, 6.62, 17.48], [-6.62, 9.17, 17.48], [-10.52, 5.26, 18.83], [-7.89, 7.89, 18.83], [1.36, 3.91, 20.17], [-6.62, 6.62, 20.17], [0.0, 2.63, 21.47], [-7.89, 5.26, 21.47], [-6.54, 9.25, 22.77], [-9.25, 6.54, 22.77], [-7.89, 7.89, 24.12], [-10.52, 5.26, 24.12], [-6.54, 6.54, 25.46], [1.28, 3.99, 25.46], [-7.83, 5.2, 26.76], [0.05, 2.57, 26.79], [-9.12, 6.53, 28.08], [-6.61, 9.21, 28.07], [-0.16, 0.19, 29.41], [-7.84, 7.87, 29.4], [1.24, 3.75, 30.6], [-6.55, 6.69, 30.79], [1.81, 5.6, 31.78], [2.62, 5.27, 6.61], [1.22, 6.8, 6.87], [4.03, 9.0, 6.87], [-0.0, 5.27, 8.2], [2.63, 7.9, 8.24], [1.36, 9.19, 9.6], [-6.63, 11.87, 9.6], [0.0, 7.89, 10.87], [2.63, 5.27, 10.9], [3.99, 9.25, 12.19], [1.28, 6.54, 12.19], [2.63, 7.89, 13.54], [0.0, 5.26, 13.54], [-6.54, 11.8, 14.88], [1.28, 9.25, 14.88], [-7.89, 10.52, 16.18], [0.0, 7.89, 16.18], [1.36, 6.62, 17.48], [3.91, 9.17, 17.48], [0.0, 5.26, 18.83], [2.63, 7.89, 18.83], [1.36, 9.17, 20.17], [-6.62, 11.88, 20.17], [0.0, 7.89, 21.47], [-7.89, 10.52, 21.47], [3.99, 9.25, 22.77], [1.28, 6.54, 22.77], [2.63, 7.89, 24.12], [0.0, 5.26, 24.12], [-6.54, 11.8, 25.46], [1.28, 9.25, 25.46], [-7.9, 10.52, 26.76], [-0.03, 7.92, 26.75], [1.4, 6.69, 28.02], [3.99, 9.14, 28.13], [0.08, 5.15, 29.18], [2.67, 7.87, 29.46], [1.48, 9.29, 30.76], [-6.82, 11.85, 30.96], [2.48, 10.86, 32.31], [2.62, 10.53, 6.61], [1.22, 12.06, 6.87], [-1.23, 3.74, 6.87], [-0.0, 10.53, 8.2], [-2.63, 2.63, 8.24], [-3.9, 3.93, 9.6], [-1.36, 1.35, 9.6], [-5.26, 2.63, 10.87], [2.63, 10.53, 10.9], [-1.28, 3.99, 12.19], [1.28, 11.8, 12.19], [-2.63, 2.63, 13.54], [0.0, 10.52, 13.54], [-1.28, 1.28, 14.88], [-3.99, 3.99, 14.88], [2.63, 10.52, 16.18], [-5.26, 2.63, 16.18], [1.36, 11.88, 17.48], [-1.36, 3.91, 17.48], [0.0, 10.52, 18.83], [-2.63, 2.63, 18.83], [-3.91, 3.91, 20.17], [-1.36, 1.36, 20.17], [-5.26, 2.63, 21.47], [2.63, 10.52, 21.47], [-1.28, 3.99, 22.77], [1.28, 11.8, 22.77], [-2.63, 2.63, 24.12], [0.0, 10.52, 24.12], [-1.28, 1.28, 25.46], [-3.99, 3.99, 25.46], [2.7, 10.47, 26.8], [-5.27, 2.64, 26.78], [1.41, 11.89, 28.04], [-1.42, 3.83, 28.0], [0.05, 10.5, 29.3], [-2.64, 2.62, 29.49], [-3.78, 3.89, 30.99], [-1.36, 1.45, 30.87], [-1.97, 4.96, 31.79], [-5.19, 5.66, 58.19], [2.77, 10.89, 57.38], [-6.03, 7.58, 57.18], [-4.25, 3.96, 56.86], [-6.88, 11.85, 56.73], [-2.24, 4.5, 55.52], [-5.99, 9.72, 55.94], [2.6, 8.79, 56.21], [-6.22, 3.47, 55.44], [-7.65, 7.07, 55.43], [-0.98, 0.73, 55.58], [-1.56, 9.26, 54.6], [-5.19, 12.48, 55.07], [-4.75, 6.25, 55.35], [1.99, 6.07, 55.0], [1.45, 12.12, 55.78], [0.92, 8.2, 54.16], [-4.09, 10.31, 54.19], [-6.73, 5.31, 53.88], [-1.66, 2.67, 53.99], [-0.63, 11.87, 54.2], [-7.94, 9.12, 54.0], [-2.51, 6.63, 54.19], [-5.66, 14.64, 53.98], [-3.61, 8.28, 52.66], [-8.88, 4.55, 52.72], [0.49, 10.24, 52.67], [0.46, 3.42, 52.77], [-5.9, 3.33, 52.41], [-2.47, 4.57, 52.45], [3.0, 8.36, 52.54], [-6.1, 10.17, 52.51], [-1.14, 0.74, 52.38], [-2.57, 11.39, 52.46], [-0.59, 7.12, 52.44], [-7.27, 7.25, 52.31], [-9.46, 6.62, 51.28], [-1.57, 9.26, 51.28], [-5.39, 8.19, 51.0], [-0.37, 5.06, 51.0], [2.26, 10.32, 51.0], [-2.76, 13.45, 51.0], [-6.83, 11.89, 50.71], [-4.2, 3.99, 50.71], [-4.59, 12.48, 49.6], [-3.33, 1.85, 49.6], [-5.06, 6.13, 49.6], [1.46, 6.03, 49.6], [0.16, 9.75, 49.54], [-3.29, 8.76, 49.54], [-8.81, 4.94, 49.54], [0.42, 3.04, 49.54], [-2.21, 4.8, 49.24], [3.15, 8.7, 49.24], [-6.18, 3.18, 49.24], [-6.28, 9.81, 49.24], [-6.83, 5.31, 47.96], [-1.57, 2.68, 47.96], [1.07, 7.94, 47.96], [-4.19, 10.57, 47.96], [-8.39, 9.38, 47.96], [-0.0, 11.76, 47.96], [-5.26, 14.39, 47.96], [-3.13, 6.75, 47.96], [-0.92, 0.55, 46.68], [-1.02, 7.18, 46.68], [-7.47, 7.44, 46.68], [-2.11, 11.33, 46.68], [1.97, 6.13, 46.39], [-5.1, 12.38, 46.38], [-4.84, 5.67, 46.38], [-3.55, 2.32, 46.38], [-3.8, 8.67, 46.32], [0.2, 3.5, 46.32], [-8.59, 4.48, 46.32], [0.67, 9.84, 46.32], [-1.56, 9.26, 45.21], [-9.46, 6.62, 45.21], [2.51, 10.82, 44.92], [-3.0, 12.96, 44.92], [-5.64, 7.69, 44.92], [-0.12, 5.56, 44.92], [-4.2, 3.99, 44.64], [-6.83, 11.89, 44.64], [-1.96, 4.58, 43.53], [-5.96, 9.74, 43.53], [2.83, 8.77, 43.53], [-6.43, 3.4, 43.53], [-0.66, 0.87, 43.46], [-0.92, 7.58, 43.46], [-7.73, 7.11, 43.46], [-2.21, 10.93, 43.46], [-4.84, 12.7, 43.16], [-4.74, 6.07, 43.16], [1.71, 5.81, 43.16], [-3.65, 1.91, 43.16], [1.07, 7.94, 41.89], [-4.2, 10.57, 41.89], [-6.83, 5.31, 41.89], [-1.56, 2.68, 41.89], [-0.5, 12.01, 41.89], [-7.9, 9.13, 41.89], [-2.63, 6.5, 41.89], [-5.76, 14.64, 41.89], [-3.55, 8.44, 40.61], [-8.92, 4.54, 40.61], [0.42, 10.07, 40.61], [0.52, 3.44, 40.61], [-5.92, 3.5, 40.31], [-2.47, 4.48, 40.31], [3.05, 8.3, 40.31], [-6.18, 10.21, 40.31], [-1.17, 0.77, 40.25], [-2.43, 11.4, 40.25], [-0.7, 7.11, 40.25], [-7.23, 7.21, 40.25], [-9.46, 6.62, 39.14], [-1.57, 9.26, 39.14], [-5.39, 8.19, 38.85], [-0.37, 5.06, 38.85], [2.26, 10.32, 38.85], [-2.76, 13.45, 38.85], [-6.83, 11.89, 38.56], [-4.2, 3.99, 38.56], [-4.6, 12.48, 37.47], [-3.3, 1.88, 37.45], [-5.11, 6.12, 37.33], [1.5, 6.0, 37.51], [0.16, 9.79, 37.39], [-3.29, 8.74, 37.38], [-8.76, 4.95, 37.39], [0.36, 3.02, 37.39], [-2.25, 4.86, 37.05], [3.15, 8.7, 37.18], [-6.16, 3.17, 37.13], [-6.26, 9.8, 37.12], [-6.82, 5.14, 35.79], [-1.59, 2.71, 35.75], [1.17, 7.95, 35.84], [-4.26, 10.62, 35.69], [-8.33, 9.27, 35.87], [0.04, 11.83, 35.79], [-5.35, 14.42, 35.91], [-3.22, 6.8, 35.78], [4.24, 10.99, 34.47], [-1.03, 7.24, 34.75], [-7.7, 7.13, 34.73], [-2.06, 11.45, 34.51], [1.77, 5.99, 34.46], [-5.41, 12.46, 34.39], [-3.47, 2.22, 34.13], [-3.59, 8.67, 34.2], [0.23, 3.33, 34.07], [-3.37, 14.81, 34.26], [0.88, 9.95, 34.22], [-1.38, 9.32, 33.28], [-9.52, 6.42, 33.19], [-3.66, 12.65, 32.68], [-0.15, 5.53, 33.0], [-0.13, 7.82, 31.84]], "relaxed_positions_A": [[-2.64, 5.27, 6.61], [-4.04, 6.8, 6.87], [-1.23, 9.0, 6.87], [-5.27, 5.27, 8.2], [-2.63, 7.9, 8.24], [-3.9, 9.19, 9.6], [-1.36, 6.61, 9.6], [-5.26, 7.89, 10.87], [-2.63, 5.27, 10.9], [-1.28, 9.25, 12.19], [-3.99, 6.54, 12.19], [-2.63, 7.89, 13.54], [-5.26, 5.26, 13.54], [-1.28, 6.54, 14.88], [-3.99, 9.25, 14.88], [-2.63, 5.26, 16.18], [-5.26, 7.89, 16.18], [-3.91, 6.62, 17.48], [-1.36, 9.17, 17.48], [-5.26, 5.26, 18.83], [-2.63, 7.89, 18.83], [-3.91, 9.17, 20.17], [-1.36, 6.62, 20.17], [-5.26, 7.89, 21.47], [-2.63, 5.26, 21.47], [-1.28, 9.25, 22.77], [-3.99, 6.54, 22.77], [-2.63, 7.89, 24.12], [-5.26, 5.26, 24.12], [-1.28, 6.54, 25.46], [-3.99, 9.25, 25.46], [-2.65, 5.28, 26.77], [-5.31, 7.94, 26.74], [-4.01, 6.61, 28.01], [-1.39, 9.23, 27.98], [-5.2, 5.25, 29.56], [-2.8, 8.03, 29.26], [-3.96, 9.2, 30.79], [-1.48, 6.62, 30.31], [-2.62, 10.76, 31.95], [-2.64, 10.53, 6.61], [-4.04, 12.06, 6.87], [-6.49, 3.74, 6.87], [-5.27, 10.53, 8.2], [-2.63, 13.16, 8.24], [-3.9, 14.45, 9.6], [-1.36, 11.87, 9.6], [-5.26, 13.16, 10.87], [-2.63, 10.53, 10.9], [-6.54, 3.99, 12.19], [-3.99, 11.8, 12.19], [-2.63, 13.16, 13.54], [-5.26, 10.52, 13.54], [-1.28, 11.8, 14.88], [-3.99, 14.51, 14.88], [-2.63, 10.52, 16.18], [-5.26, 13.16, 16.18], [-3.91, 11.88, 17.48], [-6.62, 3.91, 17.48], [-5.26, 10.52, 18.83], [-2.63, 13.16, 18.83], [-3.91, 14.43, 20.17], [-1.36, 11.88, 20.17], [-5.26, 13.16, 21.47], [-2.63, 10.52, 21.47], [-6.54, 3.99, 22.77], [-3.99, 11.8, 22.77], [-2.63, 13.16, 24.12], [-5.26, 10.52, 24.12], [-1.28, 11.8, 25.46], [-3.99, 14.51, 25.46], [-2.7, 10.59, 26.74], [-5.23, 13.14, 26.77], [-3.94, 11.86, 28.14], [-6.57, 3.91, 28.14], [-5.36, 10.54, 29.55], [-2.47, 13.01, 29.43], [-3.78, 14.08, 30.98], [-1.07, 11.9, 30.7], [-8.3, 5.56, 31.57], [-7.9, 5.27, 6.61], [-9.31, 6.8, 6.87], [-6.49, 9.0, 6.87], [-0.0, 0.0, 8.2], [-7.9, 7.9, 8.24], [1.36, 3.93, 9.6], [-6.63, 6.61, 9.6], [0.0, 2.63, 10.87], [-7.89, 5.27, 10.9], [-6.54, 9.25, 12.19], [-9.25, 6.54, 12.19], [-7.89, 7.89, 13.54], [-10.52, 5.26, 13.54], [-6.54, 6.54, 14.88], [1.28, 3.99, 14.88], [-7.89, 5.26, 16.18], [0.0, 2.63, 16.18], [-9.17, 6.62, 17.48], [-6.62, 9.17, 17.48], [-10.52, 5.26, 18.83], [-7.89, 7.89, 18.83], [1.36, 3.91, 20.17], [-6.62, 6.62, 20.17], [0.0, 2.63, 21.47], [-7.89, 5.26, 21.47], [-6.54, 9.25, 22.77], [-9.25, 6.54, 22.77], [-7.89, 7.89, 24.12], [-10.52, 5.26, 24.12], [-6.54, 6.54, 25.46], [1.28, 3.99, 25.46], [-7.84, 5.21, 26.76], [0.05, 2.57, 26.79], [-9.13, 6.53, 28.08], [-6.62, 9.21, 28.06], [-0.15, 0.18, 29.44], [-7.84, 7.88, 29.4], [1.24, 3.76, 30.62], [-6.55, 6.69, 30.79], [1.82, 5.63, 31.76], [2.62, 5.27, 6.61], [1.22, 6.8, 6.87], [4.03, 9.0, 6.87], [-0.0, 5.27, 8.2], [2.63, 7.9, 8.24], [1.36, 9.19, 9.6], [-6.63, 11.87, 9.6], [0.0, 7.89, 10.87], [2.63, 5.27, 10.9], [3.99, 9.25, 12.19], [1.28, 6.54, 12.19], [2.63, 7.89, 13.54], [0.0, 5.26, 13.54], [-6.54, 11.8, 14.88], [1.28, 9.25, 14.88], [-7.89, 10.52, 16.18], [0.0, 7.89, 16.18], [1.36, 6.62, 17.48], [3.91, 9.17, 17.48], [0.0, 5.26, 18.83], [2.63, 7.89, 18.83], [1.36, 9.17, 20.17], [-6.62, 11.88, 20.17], [0.0, 7.89, 21.47], [-7.89, 10.52, 21.47], [3.99, 9.25, 22.77], [1.28, 6.54, 22.77], [2.63, 7.89, 24.12], [0.0, 5.26, 24.12], [-6.54, 11.8, 25.46], [1.28, 9.25, 25.46], [-7.9, 10.53, 26.76], [-0.03, 7.92, 26.75], [1.39, 6.69, 28.02], [3.98, 9.15, 28.14], [0.07, 5.17, 29.2], [2.67, 7.88, 29.46], [1.48, 9.3, 30.77], [-6.8, 11.85, 30.95], [2.49, 10.87, 32.32], [2.62, 10.53, 6.61], [1.22, 12.06, 6.87], [-1.23, 3.74, 6.87], [-0.0, 10.53, 8.2], [-2.63, 2.63, 8.24], [-3.9, 3.93, 9.6], [-1.36, 1.35, 9.6], [-5.26, 2.63, 10.87], [2.63, 10.53, 10.9], [-1.28, 3.99, 12.19], [1.28, 11.8, 12.19], [-2.63, 2.63, 13.54], [0.0, 10.52, 13.54], [-1.28, 1.28, 14.88], [-3.99, 3.99, 14.88], [2.63, 10.52, 16.18], [-5.26, 2.63, 16.18], [1.36, 11.88, 17.48], [-1.36, 3.91, 17.48], [0.0, 10.52, 18.83], [-2.63, 2.63, 18.83], [-3.91, 3.91, 20.17], [-1.36, 1.36, 20.17], [-5.26, 2.63, 21.47], [2.63, 10.52, 21.47], [-1.28, 3.99, 22.77], [1.28, 11.8, 22.77], [-2.63, 2.63, 24.12], [0.0, 10.52, 24.12], [-1.28, 1.28, 25.46], [-3.99, 3.99, 25.46], [2.69, 10.48, 26.79], [-5.27, 2.64, 26.77], [1.4, 11.9, 28.03], [-1.41, 3.84, 28.0], [0.04, 10.51, 29.3], [-2.64, 2.62, 29.47], [-3.79, 3.89, 30.96], [-1.36, 1.47, 30.87], [-1.94, 4.9, 31.78], [-5.19, 5.65, 58.23], [2.77, 10.89, 57.42], [-6.03, 7.58, 57.21], [-4.25, 3.95, 56.89], [-6.88, 11.85, 56.77], [-2.23, 4.49, 55.55], [-5.99, 9.71, 55.98], [2.61, 8.78, 56.24], [-6.22, 3.47, 55.48], [-7.65, 7.07, 55.47], [-0.98, 0.73, 55.61], [-1.56, 9.25, 54.63], [-5.19, 12.47, 55.1], [-4.75, 6.24, 55.39], [2.0, 6.06, 55.04], [1.46, 12.11, 55.81], [0.92, 8.2, 54.2], [-4.09, 10.3, 54.22], [-6.73, 5.3, 53.92], [-1.66, 2.66, 54.03], [-0.63, 11.86, 54.23], [-7.94, 9.11, 54.04], [-2.51, 6.62, 54.23], [-5.66, 14.63, 54.01], [-3.6, 8.28, 52.7], [-8.87, 4.54, 52.75], [0.5, 10.24, 52.71], [0.46, 3.41, 52.81], [-5.9, 3.33, 52.45], [-2.47, 4.57, 52.49], [3.0, 8.35, 52.57], [-6.1, 10.16, 52.54], [-1.13, 0.74, 52.42], [-2.56, 11.38, 52.5], [-0.59, 7.12, 52.48], [-7.26, 7.25, 52.35], [-9.45, 6.62, 51.32], [-1.56, 9.25, 51.32], [-5.38, 8.18, 51.03], [-0.37, 5.06, 51.03], [2.26, 10.32, 51.03], [-2.75, 13.44, 51.03], [-6.82, 11.88, 50.74], [-4.19, 3.99, 50.74], [-4.59, 12.47, 49.64], [-3.33, 1.84, 49.63], [-5.06, 6.13, 49.64], [1.47, 6.03, 49.64], [0.16, 9.74, 49.57], [-3.29, 8.76, 49.57], [-8.81, 4.94, 49.57], [0.42, 3.03, 49.57], [-2.21, 4.8, 49.27], [3.16, 8.7, 49.27], [-6.18, 3.17, 49.27], [-6.28, 9.8, 49.27], [-6.82, 5.3, 48.0], [-1.56, 2.67, 47.99], [1.07, 7.93, 48.0], [-4.19, 10.57, 48.0], [-8.39, 9.37, 48.0], [0.0, 11.76, 47.99], [-5.26, 14.39, 48.0], [-3.12, 6.74, 48.0], [-0.92, 0.54, 46.72], [-1.02, 7.17, 46.72], [-7.47, 7.43, 46.72], [-2.1, 11.33, 46.72], [1.98, 6.13, 46.42], [-5.1, 12.37, 46.42], [-4.84, 5.66, 46.42], [-3.55, 2.31, 46.42], [-3.79, 8.66, 46.36], [0.21, 3.5, 46.36], [-8.59, 4.47, 46.36], [0.67, 9.84, 46.36], [-1.56, 9.25, 45.25], [-9.45, 6.62, 45.25], [2.51, 10.81, 44.96], [-3.0, 12.95, 44.96], [-5.63, 7.69, 44.96], [-0.12, 5.55, 44.96], [-4.19, 3.99, 44.67], [-6.82, 11.88, 44.67], [-1.96, 4.58, 43.56], [-5.96, 9.74, 43.56], [2.83, 8.76, 43.56], [-6.42, 3.4, 43.56], [-0.66, 0.86, 43.5], [-0.92, 7.57, 43.5], [-7.73, 7.11, 43.5], [-2.21, 10.93, 43.5], [-4.84, 12.69, 43.2], [-4.74, 6.06, 43.2], [1.72, 5.81, 43.2], [-3.65, 1.91, 43.2], [1.07, 7.94, 41.92], [-4.19, 10.57, 41.92], [-6.82, 5.3, 41.92], [-1.56, 2.67, 41.92], [-0.49, 12.0, 41.92], [-7.89, 9.13, 41.92], [-2.63, 6.5, 41.92], [-5.75, 14.64, 41.92], [-3.55, 8.44, 40.65], [-8.91, 4.54, 40.65], [0.43, 10.06, 40.65], [0.53, 3.43, 40.65], [-5.92, 3.5, 40.35], [-2.47, 4.48, 40.35], [3.06, 8.29, 40.35], [-6.18, 10.2, 40.35], [-1.16, 0.77, 40.28], [-2.43, 11.39, 40.28], [-0.7, 7.11, 40.28], [-7.22, 7.21, 40.28], [-9.45, 6.62, 39.17], [-1.56, 9.25, 39.17], [-5.38, 8.18, 38.89], [-0.37, 5.06, 38.89], [2.26, 10.32, 38.89], [-2.75, 13.44, 38.89], [-6.82, 11.88, 38.6], [-4.19, 3.99, 38.6], [-4.59, 12.48, 37.49], [-3.29, 1.88, 37.47], [-5.11, 6.12, 37.36], [1.5, 6.0, 37.54], [0.16, 9.78, 37.41], [-3.28, 8.73, 37.4], [-8.76, 4.95, 37.4], [0.38, 3.02, 37.41], [-2.25, 4.86, 37.07], [3.16, 8.7, 37.21], [-6.16, 3.17, 37.16], [-6.25, 9.79, 37.15], [-6.81, 5.13, 35.79], [-1.59, 2.71, 35.77], [1.18, 7.95, 35.86], [-4.25, 10.61, 35.73], [-8.32, 9.28, 35.87], [0.05, 11.83, 35.81], [-5.34, 14.4, 35.92], [-3.22, 6.79, 35.78], [4.25, 11.0, 34.49], [-1.03, 7.25, 34.76], [-7.71, 7.12, 34.76], [-2.06, 11.43, 34.54], [1.77, 5.99, 34.46], [-5.4, 12.44, 34.4], [-3.46, 2.23, 34.15], [-3.6, 8.68, 34.19], [0.23, 3.34, 34.09], [-3.38, 14.81, 34.25], [0.88, 9.94, 34.24], [-1.39, 9.34, 33.29], [-9.51, 6.42, 33.2], [-3.67, 12.66, 32.68], [-0.14, 5.54, 33.0], [-0.14, 7.83, 31.83]], "largest_force_eV_per_A": 0.021}, "notes_on_the_results": {"known_limit": "Our DFT code often warns that a k-mesh, which is shifted off Γ, lacks the crystal's symmetry. For 107 bulk crystals with that warning, the HSE06 gaps were within 0.1 eV of VASP's. Its effect on the slabs is untested. ", "warnings": ["Cu₂ZnGeS₄'s bare levels, and so the dipole, are those of its partly filled plane, and may be far from a real surface's. So may the line-up, where the crystals hardly bond.", "Mg₃P₂'s bare levels, and so the dipole, are those of its partly filled plane, and may be far from a real surface's. So may the line-up, where the crystals hardly bond.", "Alone, the slab of Mg₃P₂ has rearranged, moving an atom of Mg by 2.1 Å. Its bare levels are that slab's, and the work is measured against it."]}, "run_times": ["structure search with the learned potential PET-MAD and D3 (360 atoms): 1,075 s on 16 vCPUs (Intel Xeon).", "r²SCAN+rVV10 potentials and edges of a bulk crystal in our DFT code, 2 runs (8 to 40 atoms): 7 to 16 s each on 16 vCPUs (AMD EPYC, Intel Xeon).", "HSE06 band edges of a bulk crystal in our DFT code, 2 runs (8 to 40 atoms): 18 to 53 s each on 16 vCPUs (AMD EPYC, Intel Xeon).", "r²SCAN+rVV10 relaxation of a slab in our DFT code, 2 runs (360 atoms): 920 to 1,027 s each on 60 vCPUs (AMD EPYC, Intel Xeon).", "r²SCAN+rVV10 single point of a slab in our DFT code (360 atoms): 454 s on 60 vCPUs (Intel Xeon).", "r²SCAN+rVV10 relaxation of a slab in our DFT code, 3 runs (160 to 200 atoms): 292 to 1,121 s each on 16 vCPUs (Intel Xeon).", "r²SCAN+rVV10 single point of a slab in our DFT code, 4 runs (160 to 360 atoms): 77 to 917 s each on 16 vCPUs (AMD EPYC, Intel Xeon).", "r²SCAN+rVV10 relaxation of a slab in our DFT code, with no result as it stopped with an error, 4 runs: 589 to 1,190 s each on 16 vCPUs (Intel Xeon).", "r²SCAN+rVV10 single point of a slab in our DFT code, with no result as it stopped with an error, 2 runs: 582 to 853 s each on 16 vCPUs (AMD EPYC, Intel Xeon)."]}